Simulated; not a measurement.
{"series": "Local modes of C_Si–Ti_Si in 4H-SiC, by charge", "what_changes": "the charge", "about": "These values are gathered from the members' own records, and the series may have further members that aren't given here. A pair of members is compared in the methods that have both. The methods disagree on it if two put it in opposite orders, each by more than any stated margin, and it's otherwise too close to tell if one is within that margin. Signs are counted likewise. A percentage is null where the mean size is within the margin. Agreement between methods doesn't show that they're right.", "quantities": [{"quantity": "the harmonic wavenumber of the highest local vibrational mode of the defect's light atoms and their neighbours, in cm⁻¹", "methods_and_checks": ["Plane-wave PAW DFT in VASP, by finite displacements, in cells of 64 to 224 sites. Each method relaxes the defect itself, on one fixed lattice. A mode counts as local only outside the host's phonon bands, so a defect with none may still vibrate faster than one whose mode lies in a gap between them. Another method's value is for the mode that is highest in r²SCAN, though it may not be that method's own highest. It's r²SCAN's value times their ratio, which may be from a smaller cell or fewer k-points. A small v is a vacancy. For modes of heavier atoms, r²SCAN passed a check against 45 measured lines in semiconductors, with none in an oxide. It found no mode for one. Its harmonic values of the rest were 2.0% off on average and 9% at worst, and its changes between defects in one host were 8% off, with the right sign in 269 of the 270 that were over 3%. HSE06 was about 2% off, and PBEsol and RPBE 3 to 4% too low."], "members": [{"member": "-1", "note": "In r²SCAN it lies in the gap between the host's phonon bands, from 627 to 740 cm⁻¹. It's mostly a motion of the atoms about the light ones.", "r²SCAN": 716.0, "HSE06": 721.0, "PBEsol": 702.0, "RPBE": 708.0}, {"member": "0", "note": "In r²SCAN it lies in the gap between the host's phonon bands, from 627 to 740 cm⁻¹. It's mostly a motion of the atoms about the light ones.", "r²SCAN": 712.0, "HSE06": 735.0, "PBEsol": 720.0, "RPBE": 720.0}], "agreement": {"margin": 10.0, "all methods": {"on_each_member's_sign": {"agree": 2, "disagree": 0}, "on_each_pair's_order": {"agree": 0, "disagree": 0, "too_close_to_tell": 1}}, "HSE06 against r²SCAN": {"on_each_member's_sign": {"agree": 2, "disagree": 0}, "on_each_pair's_order": {"agree": 0, "disagree": 0, "too_close_to_tell": 1}, "mean_difference": 14.0, "mean_absolute_difference_as_percent_of_the_mean_size": 2.0, "mean_absolute_difference_in_changes_between_members_as_percent_of_their_mean_size": null}, "PBEsol against r²SCAN": {"on_each_member's_sign": {"agree": 2, "disagree": 0}, "on_each_pair's_order": {"agree": 0, "disagree": 0, "too_close_to_tell": 1}, "mean_difference": -3.0, "mean_absolute_difference_as_percent_of_the_mean_size": 1.5, "mean_absolute_difference_in_changes_between_members_as_percent_of_their_mean_size": null}, "RPBE against r²SCAN": {"on_each_member's_sign": {"agree": 2, "disagree": 0}, "on_each_pair's_order": {"agree": 0, "disagree": 0, "too_close_to_tell": 1}, "mean_difference": 0.0, "mean_absolute_difference_as_percent_of_the_mean_size": 1.1, "mean_absolute_difference_in_changes_between_members_as_percent_of_their_mean_size": null}}}]}